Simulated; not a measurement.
{"formula": "SbTeAt", "space_group": "C2/m", "property": "band gap", "method": {"name": "HSE06, without phonons or spin–orbit coupling, but for the values that name the coupling", "program": "dft", "known_error": "We have no test against measurement on compounds of Po or At, and in our tests on 56 of Tl, Pb or Bi, HSE06 without spin–orbit coupling missed the measured gap by 0.5 eV on average, and was usually too wide."}, "notes": ["HSE06's band edges were sought on its k-mesh, at points where the ground state's bands lie at or near their edges, and where its own levels pointed to a narrower gap. So a place that symmetry doesn't fix is usually taken from those bands, and is only rough.", "The change that spin–orbit coupling makes to the gap is from HSE06 made self-consistent with it.", "The gap with the coupling is the one to compare with measurement.", "In our tests on 16 gaps under 4 eV, HSE06 with the coupling was 0.2 eV narrower than measured on average, and it can be 1 eV narrower in an ionic crystal.", "Coordinates of k are in the reciprocal axes of the conventional cell.", "The remaining notes are on the crystal's structure and ground state.", "Nearly all the compounds of At from which the hull is built are copies of like elements' compounds, so a missing competing phase is likelier than usual.", "Spin–orbit coupling, left out unless a result names it, is strong in At. In our r²SCAN tests it raised four astatides' formation energies by 0.2 eV per At atom, lowered KAtF₄'s by as much, and narrowed the astatides' gaps by up to 0.9 eV.", "The ground state's two gaps alone don't show whether spin–orbit coupling has inverted the bands."], "caution": "Some of these results are doubtful; see the notes after them.", "structure": {"cell": {"a": 14.016, "b": 4.291, "c": 9.506, "beta": 129.27}, "sites": [["Sb", "4i", 0.1331, 0, 0.258], ["Te", "4i", 0.1768, 0, 0.5931], ["At", "4i", 0.4153, 0, 0.1334]], "relaxed_in": "r²SCAN+rVV10", "starting_structure": "a guess, made by putting other elements into another crystal's structure, with its cell estimated from like compounds, by learned potentials and a fit to DFT's volumes"}, "values": {"band_gap_eV": 1.05, "gap_type": "indirect", "valence_top_at": "near k = (0.06, 0.2, 0.14)", "conduction_bottom_at": "near k = (0.2, 0, 0.4)", "least_direct_gap_eV": 1.24, "least_direct_gap_at": "zone-boundary point k = (1, 0, −0.5)", "band_gap_with_spin_orbit_eV": 0.43, "gap_type_with_spin_orbit": "direct, or nearly so", "least_direct_gap_with_spin_orbit_eV": 0.43}, "ground_state": {"method": "r²SCAN+rVV10", "program": "dft", "energy_above_hull_meV_per_atom": 0, "band_gap_eV": 0.8, "band_gap_with_spin_orbit_eV": 0.31, "magnetic_order": "none"}, "notes_on_the_results": {"notes": ["In so narrow a gap the coupling may have inverted the bands, which this calculation doesn't check."]}, "run_times": {"this_property": ["HSE06 single point with band energies, 2 runs (6 atoms, bands at 10 k-points): 29 s (45 k-points) and 79 s (81 k-points) on 16 vCPUs (Intel Xeon).", "HSE06+SOC single point with band energies (6 atoms, 45 k-points, bands at 3 k-points): 11 min on 16 vCPUs (Intel Xeon).", "Together these used 3.4 vCPU-hours."]}}